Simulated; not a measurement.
{"formula": "TiAgSn", "space_group": "P6_3/mmc", "property": "orbital make-up of the electronic states", "method": {"name": "r²SCAN, with Löwdin's projections of the states", "program": "our DFT code", "known_error": "In our tests on 61 crystals, our DFT code and VASP agreed within 0.05 eV on a centre and 1 point on a share nine times in ten, but another choice of orbitals often changes a share by 10 to 60% of itself, and typically moves a centre by 0.1 eV, or by 0.3 for an early metal's d and 0.7 for a metal's p."}, "notes": ["Our DFT code projects the states on free atoms' orbitals, made orthogonal by Löwdin's method, and our own script averages over energy, so counts and shares are approximate.", "A shell's centre is the mean energy of the middle 80% of its filled states, over all its element's atoms, and its marks are the means around their 10% and 90% points. Its count includes its share of the bonds, so a formally empty shell has one too.", "Energies are from the Fermi level, and states are counted down to −12 eV, or −17 for Ti 3d, Sn 5s and Sn 5p. A shell may have gaps between its marks, so its centre is a mean and needn't be a level. Weight in a distant band can pull a mark far out, and the centre too.", "Densities of states are of both spins, and are converged to about 5%, except beside narrow peaks and in dips. Those at the Fermi level are averaged over about 0.1 eV, so beside a steep edge they take in its tail.", "The rest of the states lies in shells that aren't named, such as most elements' outer s, or in no orbital, as between the atoms. Most metals' empty p shells aren't projected on, so their neighbours' counts and shares take in part of that weight.", "These states are calculated without spin–orbit coupling, which would split Sn 5p."], "caution": "The crystal's structure or ground state is in some doubt; see the notes after the results.", "values": {"filled_shells": {"Ti 3d": {"electrons_per_atom": 3.0, "centre_eV": -1.42, "lower_mark_eV": -4.6, "upper_mark_eV": -0.3}, "Ag 4d": {"electrons_per_atom": 9.7, "centre_eV": -5.89, "lower_mark_eV": -6.6, "upper_mark_eV": -4.6}, "Sn 5s": {"electrons_per_atom": 1.5, "centre_eV": -8.36, "lower_mark_eV": -9.9, "upper_mark_eV": -3.6}, "Sn 5p": {"electrons_per_atom": 3.3, "centre_eV": -3.46, "lower_mark_eV": -6.5, "upper_mark_eV": -1.1}}, "states_at_the_fermi_level_per_eV_per_atom": 0.45, "mean_states_per_eV_per_atom_in_ranges_from_the_fermi_level": {"−1.5 to 0 eV": 0.61, "−0.3 to 0 eV": 0.4, "0 to 0.3 eV": 0.82, "0 to 1.5 eV": 0.94}, "shares_at_the_fermi_level_percent": {"Ti 3d": 79, "Sn 5p": 10, "Ag 4d": 4, "Sn 5s": 1, "the rest": 7}, "states_at_the_fermi_level_per_eV_per_atom_of_its_element": {"Ti 3d": 1.07, "Ag 4d": 0.051, "Sn 5s": 0.009, "Sn 5p": 0.13}}, "structure": {"cell": {"a": 4.652, "c": 6.097}, "sites": [["Ti", "2a", 0, 0, 0], ["Ag", "2c", "1/3", "2/3", 0.25], ["Sn", "2d", "1/3", "2/3", 0.75]], "relaxed_in": "r²SCAN", "starting_structure": "a guess, made by putting other elements into a known structure and scaling its cell"}, "ground_state": {"method": "r²SCAN", "program": "our DFT code", "energy_above_hull_meV_per_atom": 169, "magnetic_order": "antiferromagnetic"}, "notes_on_the_results": {"notes": ["Within 1.5 eV of the Fermi level the density of states, per eV and atom and averaged over about 0.1 eV, is highest (1.12) at +1.45 eV. Within 1.5 eV of the Fermi level it is lowest (0.39) at −0.30 eV.", "The remaining notes are on the crystal's structure and ground state.", "The crystal's relaxation began in space group P6_3mc with 6 atoms in the primitive cell, and ended within 0.03 Å of the higher symmetry of space group P6_3/mmc.", "Only some starts reach its moments, and DFT often gives such a metal moments that the real one lacks, so this one's may not be real.", "In its magnetic order, a distortion shifts atoms by up to 0.01 Å, which is averaged out in the structure that is given."]}, "run_times": {"this_property": ["Our DFT code, r²SCAN single point with density of states (12 atoms, 240 k-points, 1,232-point k-mesh for the density of states, spin-polarised): 97 s on 16 vCPUs (AMD EPYC)."]}}